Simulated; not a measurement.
{"formula": "Li6AsS5At", "space_group": "P1", "property": "Bader charges", "method": {"name": "r²SCAN, with Bader's analysis of the density", "program": "our DFT code", "known_error": "In our tests on over 100 crystals, our DFT code's and VASP's mean charges of an element differed by 0.01 e in the median, and by about 0.3 e at most, in perchlorates, where our DFT code's match a calculation with all the electrons."}, "notes": ["Sites are numbered by element in the order of the structure's list, and are given only where an element's atoms differ by 0.05 e or more.", "A Bader charge is not an oxidation state: in a salt it's usually smaller, and in an alloy it also counts how the atoms share the space.", "Our own script averages the atoms' charges, and gives any maximum of the density on a bond between two like atoms of a non-metal or metalloid to those atoms.", "The values leave out spin–orbit coupling.", "The remaining notes are on the crystal's structure and ground state.", "Nearly all the compounds of At from which the hull is built are copies of like elements' compounds, so a missing competing phase is likelier than usual.", "Spin–orbit coupling, left out unless a result names it, is strong in At. In our r²SCAN tests it raised four astatides' formation energies by 0.2 eV per At atom, lowered KAtF₄'s by as much, and narrowed the astatides' gaps by up to 0.9 eV.", "The gap in r²SCAN is typically 20 to 30% too narrow, by our tests.", "With spin–orbit coupling a gap in r²SCAN is usually too narrow, so it needn't be nearer the real one than the gap without."], "structure": {"cell": {"a": 7.22, "b": 7.283, "c": 7.275, "alpha": 60.8, "beta": 60.71, "gamma": 60.24}, "sites": [["Li", "1a", 0, 0, 0], ["Li", "1a", 0.0046, 0.5397, 0.6105], ["Li", "1a", 0.4836, 0.5571, 0.6197], ["Li", "1a", 0.4902, 0.1467, 0.0083], ["Li", "1a", 0.6214, 0.5331, 0.0196], ["Li", "1a", 0.9863, 0.179, 0.4768], ["As", "1a", 0.5263, 0.0639, 0.5312], ["S", "1a", 0.3937, 0.9521, 0.4078], ["S", "1a", 0.408, 0.4273, 0.4147], ["S", "1a", 0.4062, 0.9387, 0.8929], ["S", "1a", 0.7721, 0.3179, 0.7842], ["S", "1a", 0.8921, 0.9425, 0.4037], ["At", "1a", 0.0354, 0.5556, 0.0194]], "relaxed_in": "r²SCAN", "starting_structure": "a guess, made by putting other elements into another crystal's structure, with its cell estimated from like compounds, by learned potentials and a fit to DFT's volumes"}, "values": {"mean_charges_e": {"Li": 0.89, "As": 1.23, "S": -1.14, "At": -0.86}, "charges_of_unlike_sites_e": {"S1": -1.0, "S2": -1.0, "S3": -0.99, "S4": -1.75, "S5": -0.98}, "mean_basin_volumes_Å3": {"Li": 3.9, "As": 13.9, "S": 35.7, "At": 58.2}}, "ground_state": {"method": "r²SCAN", "program": "our DFT code", "energy_above_hull_meV_per_atom": 0, "magnetic_order": "none"}, "run_times": {"this_property": ["Our DFT code, r²SCAN single point with Bader charges (13 atoms, 5×5×5 k-mesh): 22 s on 16 vCPUs (Intel Xeon)."]}}